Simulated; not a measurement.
{"series": "Selective deposition: HfCp(NMe₂)₃ [(cyclopentadienyl)tris(dimethylamido)hafnium] on a layer of OctPO₃H₂ [octylphosphonic acid] on each surface", "what_changes": "the surface", "about": "These values are gathered from the members' own records, and the series may have further members that aren't given here. A pair of members is compared in the methods that have both. The methods disagree on it if two put it in opposite orders, each by more than any stated margin, and it's otherwise too close to tell if one is within that margin. Signs are counted likewise. A percentage is null where the mean size is within the margin. Agreement between methods doesn't show that they're right.", "quantities": [{"quantity": "the whole precursor's adsorption energy on the full layer, in eV", "methods_and_checks": ["Plane-wave PAW DFT on slabs in the DFT code. Learned potentials proposed the structures, r²SCAN+rVV10 converged them, and any other method is a single point on those. Energies have no zero-point terms. Each member has the fastest of its searched reactions, by transition-state theory at 250 °C and 10 Pa, so the sort can change along the series. A product can fall back until its by-product leaves, or until a further step uses it up, which is assumed to take a second. An H atom that splits off an arriving molecule on a metal is assumed not to return. The layer is one packing in a small periodic cell, on an ideal slab, and a missing molecule repeats in every cell. A real layer has a range of gaps, and boundaries and dirt, and can spread aside to make room. A co-reactant can also change it, as by hydrolysing a silane's remaining ligands. So these numbers don't say whether a real film grows. No barrier in a layer has been checked against a measurement. Forty cases on layers were searched again, from another seed and with twice the effort. In r²SCAN+rVV10, 76 bound states moved by 0.06 eV on average (5% of the binding), and three were lower by 0.2 to 0.9 eV. 126 reactions' tops moved by 0.15 eV (13% of their mean distance from the gas's level): 12 were lower by 0.2 to 1.3 eV, and 14 higher by 0.2 to 1.0. So the fastest rate at 250 °C moved over a hundredfold on 17 of 75 faces. Both searches share their potentials and their rules for sites, and can miss the same path. These are calculated steps on ideal slabs, and no forecast of whether or where a film grows, even where the methods agree. A rule that we built on such steps called 22 of 50 published cases of selective deposition rightly (44%), where always saying “no selectivity” gets 25."], "members": [{"member": "amorphous SiO₂ with 4.1 OH per nm²", "r²SCAN+rVV10": -0.69, "rev-vdW-DF2": -0.63, "optB88-vdW": -0.97, "HSE06-D3(BJ)": -0.68, "ωB97M-V": -0.79}]}, {"quantity": "the energy of the fastest reaction's top on the full layer, from the reactants, in eV"}, {"quantity": "the whole precursor's adsorption energy on the layer with one molecule missing, in eV", "methods_and_checks": ["Plane-wave PAW DFT on slabs in the DFT code. Learned potentials proposed the structures, r²SCAN+rVV10 converged them, and any other method is a single point on those. Energies have no zero-point terms. Each member has the fastest of its searched reactions, by transition-state theory at 250 °C and 10 Pa, so the sort can change along the series. A product can fall back until its by-product leaves, or until a further step uses it up, which is assumed to take a second. An H atom that splits off an arriving molecule on a metal is assumed not to return. The layer is one packing in a small periodic cell, on an ideal slab, and a missing molecule repeats in every cell. A real layer has a range of gaps, and boundaries and dirt, and can spread aside to make room. A co-reactant can also change it, as by hydrolysing a silane's remaining ligands. So these numbers don't say whether a real film grows. No barrier in a layer has been checked against a measurement. Forty cases on layers were searched again, from another seed and with twice the effort. In r²SCAN+rVV10, 76 bound states moved by 0.06 eV on average (5% of the binding), and three were lower by 0.2 to 0.9 eV. 126 reactions' tops moved by 0.15 eV (13% of their mean distance from the gas's level): 12 were lower by 0.2 to 1.3 eV, and 14 higher by 0.2 to 1.0. So the fastest rate at 250 °C moved over a hundredfold on 17 of 75 faces. Both searches share their potentials and their rules for sites, and can miss the same path. These are calculated steps on ideal slabs, and no forecast of whether or where a film grows, even where the methods agree. A rule that we built on such steps called 22 of 50 published cases of selective deposition rightly (44%), where always saying “no selectivity” gets 25."], "members": [{"member": "amorphous SiO₂ with 4.1 OH per nm²", "r²SCAN+rVV10": -0.87, "rev-vdW-DF2": -0.78, "optB88-vdW": -1.18, "HSE06-D3(BJ)": -0.8, "ωB97M-V": -1.01}]}, {"quantity": "the energy of the fastest reaction's top on the layer with one molecule missing, from the reactants, in eV"}]}